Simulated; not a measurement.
{"formula": "ZnMo6Te6", "space_group": "C2", "property": "plasma frequency and Fermi velocity", "method": {"name": "r²SCAN+rVV10", "program": "The DFT code and BoltzTraP2 26.3.1", "known_error": "In our tests on 28 metals, its plasma frequencies missed the measured ones by 13% in the median and were mostly too high, most of all in the magnets Fe and FeSn, at 1.7 and 2.6 times the measured."}, "notes": ["The sums over the Fermi surface are at 300 K, without spin–orbit coupling. The plasma frequency is Drude's, unscreened. All electrons are taken to have one mean free path λ, which isn't calculated. Correlations that make electrons heavier are left out."], "caution": "Some of these results are doubtful; see the notes after them.", "values": {"plasma_frequency_eV": 1.04, "rms_fermi_velocity_1e5_m_per_s": 3.54, "resistivity_times_mean_free_path_1e-16_ohm_m2": 214, "lowest_plasma_frequency_eV": 0.23, "highest_plasma_frequency_eV": 1.76, "resistivity_times_mean_free_path_along_best_axis_1e-16_ohm_m2": 82.6, "resistivity_times_mean_free_path_along_worst_axis_1e-16_ohm_m2": null}, "structure": {"cell": {"a": 17.766, "b": 4.564, "c": 9.639, "beta": 122.49}, "sites": [["Zn", "2a", 0, 0, 0], ["Mo", "4c", 0.1485, 0.7695, 0.91], ["Mo", "4c", 0.1945, 0.2694, 0.8141], ["Mo", "4c", 0.2039, 0.2698, 0.0957], ["Te", "4c", 0.0295, 0.2808, 0.7912], ["Te", "4c", 0.1318, 0.7698, 0.6042], ["Te", "4c", 0.1566, 0.759, 0.2195]], "relaxed_in": "r²SCAN+rVV10", "starting_structure": "a guess, made by putting other elements into another crystal's structure, and relaxing or resizing it with learned potentials"}, "ground_state": {"method": "r²SCAN+rVV10", "program": "dft", "energy_above_hull_meV_per_atom": 9, "magnetic_order": "none"}, "notes_on_the_results": {"notes": ["The plasma frequency is 1.76 eV along b, 0.35 at 15° from c and 0.23 at 15° from the normal to the bc plane, with a root mean square of 1.04. On their own k-mesh, these sums have 0.084 states per eV and atom at the Fermi level.", "The resistivity times λ is 82.6 × 10⁻¹⁶ Ω m² along b, 647 at 6° from c and 2800 at 6° from the normal to the bc plane, with a harmonic mean of 214. A product of over 999 isn't given as a value, since it is only rough, and the k-mesh's noise can make it far too low.", "These figures aren't quite converged: between the two densest k-meshes that were used, the lowest, the middle and the highest plasma frequency differ by 0.02, 0.00 and 0.10 eV, and their root mean square by 5%.", "A check of the slopes at some points suggests that the interpolation makes the plasma frequency about 5% too low.", "Its free electrons move almost only along one direction. Such a metal often opens a gap by a Peierls distortion, which needs a larger cell or less symmetry than the relaxation allows.", "In this method it has few carriers, whose number rests on a slight overlap of the bands, so these figures are only rough.", "The remaining notes are on the crystal's structure and ground state.", "The ground state's bands, in r²SCAN+rVV10, touch or overlap only slightly, and that functional can close a real gap."]}, "run_times": {"this_property": ["r²SCAN+rVV10 single point with band energies, 21 runs (13 atoms, 135 k-points): from 23 s (bands at 69 k-points) to 2.3 min (bands at 1,240 k-points) on 16 vCPUs (AMD EPYC), summing to 34 min.", "BoltzTraP2, band interpolation and Boltzmann transport, 4 runs (13 atoms): from 2 s (3 bands, 69 irreducible k-points) to 9 s (4 bands, 1,440 irreducible k-points) on 4 vCPUs (AMD EPYC), summing to 16 s.", "BoltzTraP2, band interpolation and Boltzmann transport, 2 runs (13 atoms, 4 bands): 35 s (3,740 irreducible k-points) and 4.2 min (9,913 irreducible k-points) on 32 vCPUs.", "Together these used 12 vCPU-hours."]}}